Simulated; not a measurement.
{"series": "Paramagnetic Nb on a cation's site, where that cation's formal charge and the defect's charge add to +4, with S = 1/2", "what_changes": "the host or the site, and with them perhaps the atom that holds the spin", "about": "These values are gathered from the members' own records, and the series may have further members that aren't given here. A pair of members is compared in the methods that have both. The methods disagree on it if two put it in opposite orders, each by more than any stated margin, and it's otherwise too close to tell if one is within that margin. Signs are counted likewise. A percentage is null where the mean size is within the margin. Agreement between methods doesn't show that they're right.", "quantities": [{"quantity": "the isotropic hyperfine coupling of ⁹³Nb, in MHz", "methods_and_checks": ["These are calculated by DFT in VASP, in HSE06, a dielectric-dependent PBE0, r²SCAN and PBEsol, all at HSE06's static structure, with no spin–orbit coupling. Even in the hybrids, a small isotropic part can be off by tens of per cent or more for that reason, as each record's tests on radicals show. Each cell has one k-point. For the same spin density a coupling goes as 1/S. Against measured couplings, HSE06's median error in size was 7% for nuclei other than transition-metal guests' own, which passed our check, and 39% for those, which missed it: d³ and d⁵ ions were too small, and the d⁷ and d⁸ ions of Co, Ni and Cu too large."], "members": [{"member": "Nb_Al(+1) in α-Al₂O₃", "note": "the PAW file's error in its metal's a is large", "HSE06": -260.0, "DD-PBE0": -283.0, "r²SCAN": -281.0, "PBEsol": -153.0}, {"member": "Nb_Ga(+1) in wurtzite GaN", "note": "the PAW file's error in its metal's a is large", "HSE06": -184.0, "DD-PBE0": -166.0, "r²SCAN": -228.0, "PBEsol": -91.0}, {"member": "Nb_Ga(+1) in zinc-blende GaAs", "note": "the PAW file's error in its metal's a is large", "HSE06": -78.1, "DD-PBE0": -42.1, "r²SCAN": -52.0, "PBEsol": -9.23}, {"member": "Nb_Ga(+1) in zinc-blende GaP", "note": "the PAW file's error in its metal's a is large", "HSE06": -83.7, "DD-PBE0": -55.6, "r²SCAN": -69.5, "PBEsol": -20.7}, {"member": "Nb_Ga(+1) in β-Ga₂O₃", "note": "on site 2 of Ga's 2 kinds (6 O at a mean 2.00 Å in the crystal); the PAW file's error in its metal's a is large. In PBEsol this coupling differs between the one k-point and a mesh by 28% of the larger.", "HSE06": -151.0, "DD-PBE0": -157.0, "r²SCAN": -142.0, "PBEsol": -7.91}, {"member": "Nb_Ge(0) in rutile GeO₂", "note": "the PAW file's error in its metal's a is large. In PBEsol this coupling differs between the one k-point and a mesh by 50% of the larger.", "HSE06": -117.0, "DD-PBE0": -116.0, "r²SCAN": -117.0, "PBEsol": -19.7}, {"member": "Nb_Hf(0) in monoclinic HfO₂", "note": "the PAW file's error in its metal's a is large", "HSE06": -251.0, "DD-PBE0": -241.0, "r²SCAN": -268.0, "PBEsol": -135.0}, {"member": "Nb_In(+1) in zinc-blende InP", "note": "the PAW file's error in its metal's a is large", "HSE06": -85.7, "DD-PBE0": -55.4, "r²SCAN": -65.3, "PBEsol": -21.2}, {"member": "Nb_Mg(+2) in rock-salt MgO", "note": "the PAW file's error in its metal's a is large", "HSE06": -261.0, "DD-PBE0": -290.0, "r²SCAN": -271.0, "PBEsol": -155.0}, {"member": "Nb_Si(0) in α-quartz SiO₂", "note": "the PAW file's error in its metal's a is large", "HSE06": 241.0, "DD-PBE0": 169.0, "r²SCAN": 274.0, "PBEsol": 395.0}, {"member": "Nb_Si(0) in β-Si₃N₄", "note": "the PAW file's error in its metal's a is large", "HSE06": -177.0, "DD-PBE0": -178.0, "r²SCAN": -210.0, "PBEsol": -85.5}, {"member": "Nb_Zr(0) in monoclinic ZrO₂", "note": "a small coupling of Zr is rough; the PAW file's error in its metal's a is large", "HSE06": -248.0, "DD-PBE0": -232.0, "r²SCAN": -262.0, "PBEsol": -126.0}], "agreement": {"margin": 1.0, "all methods": {"on_each_member's_sign": {"agree": 12, "disagree": 0}, "on_each_pair's_order": {"agree": 57, "disagree": 8, "too_close_to_tell": 1}}, "DD-PBE0 against HSE06": {"on_each_member's_sign": {"agree": 12, "disagree": 0}, "on_each_pair's_order": {"agree": 63, "disagree": 1, "too_close_to_tell": 2}, "mean_difference": 0.7, "mean_absolute_difference_as_percent_of_the_mean_size": 12.7, "mean_absolute_difference_in_changes_between_members_as_percent_of_their_mean_size": 24.1}, "r²SCAN against HSE06": {"on_each_member's_sign": {"agree": 12, "disagree": 0}, "on_each_pair's_order": {"agree": 64, "disagree": 1, "too_close_to_tell": 1}, "mean_difference": -3.02, "mean_absolute_difference_as_percent_of_the_mean_size": 11.3, "mean_absolute_difference_in_changes_between_members_as_percent_of_their_mean_size": 20.3}, "PBEsol against HSE06": {"on_each_member's_sign": {"agree": 12, "disagree": 0}, "on_each_pair's_order": {"agree": 58, "disagree": 5, "too_close_to_tell": 3}, "mean_difference": 102.0, "mean_absolute_difference_as_percent_of_the_mean_size": 57.4, "mean_absolute_difference_in_changes_between_members_as_percent_of_their_mean_size": 24.1}}}, {"quantity": "the net spin in the space that is nearer to the guest than to any other atom, in electrons", "methods_and_checks": ["These are calculated by DFT in VASP, in HSE06, a dielectric-dependent PBE0, r²SCAN and PBEsol, all at HSE06's static structure, with no spin–orbit coupling. Even in the hybrids, a small isotropic part can be off by tens of per cent or more for that reason, as each record's tests on radicals show. Each cell has one k-point. For the same spin density a coupling goes as 1/S. Against measured couplings, HSE06's median error in size was 7% for nuclei other than transition-metal guests' own, which passed our check, and 39% for those, which missed it: d³ and d⁵ ions were too small, and the d⁷ and d⁸ ions of Co, Ni and Cu too large."], "members": [{"member": "Nb_Al(+1) in α-Al₂O₃", "note": "the PAW file's error in its metal's a is large", "HSE06": 0.766, "DD-PBE0": 0.772, "r²SCAN": 0.759, "PBEsol": 0.73}, {"member": "Nb_Ga(+1) in wurtzite GaN", "note": "the PAW file's error in its metal's a is large", "HSE06": 0.753, "DD-PBE0": 0.741, "r²SCAN": 0.732, "PBEsol": 0.681}, {"member": "Nb_Ga(+1) in zinc-blende GaAs", "note": "the PAW file's error in its metal's a is large", "HSE06": 0.907, "DD-PBE0": 0.855, "r²SCAN": 0.882, "PBEsol": 0.804}, {"member": "Nb_Ga(+1) in zinc-blende GaP", "note": "the PAW file's error in its metal's a is large", "HSE06": 0.828, "DD-PBE0": 0.782, "r²SCAN": 0.792, "PBEsol": 0.722}, {"member": "Nb_Ga(+1) in β-Ga₂O₃", "note": "on site 2 of Ga's 2 kinds (6 O at a mean 2.00 Å in the crystal); the PAW file's error in its metal's a is large", "HSE06": 0.788, "DD-PBE0": 0.788, "r²SCAN": 0.772, "PBEsol": 0.701}, {"member": "Nb_Ge(0) in rutile GeO₂", "note": "the PAW file's error in its metal's a is large", "HSE06": 0.758, "DD-PBE0": 0.757, "r²SCAN": 0.739, "PBEsol": 0.695}, {"member": "Nb_Hf(0) in monoclinic HfO₂", "note": "the PAW file's error in its metal's a is large", "HSE06": 0.776, "DD-PBE0": 0.771, "r²SCAN": 0.752, "PBEsol": 0.692}, {"member": "Nb_In(+1) in zinc-blende InP", "note": "the PAW file's error in its metal's a is large", "HSE06": 0.835, "DD-PBE0": 0.782, "r²SCAN": 0.796, "PBEsol": 0.716}, {"member": "Nb_Mg(+2) in rock-salt MgO", "note": "the PAW file's error in its metal's a is large", "HSE06": 0.761, "DD-PBE0": 0.768, "r²SCAN": 0.752, "PBEsol": 0.717}, {"member": "Nb_Si(0) in α-quartz SiO₂", "note": "the PAW file's error in its metal's a is large", "HSE06": 0.767, "DD-PBE0": 0.783, "r²SCAN": 0.747, "PBEsol": 0.72}, {"member": "Nb_Si(0) in β-Si₃N₄", "note": "the PAW file's error in its metal's a is large", "HSE06": 0.716, "DD-PBE0": 0.716, "r²SCAN": 0.695, "PBEsol": 0.641}, {"member": "Nb_Zr(0) in monoclinic ZrO₂", "note": "a small coupling of Zr is rough; the PAW file's error in its metal's a is large", "HSE06": 0.771, "DD-PBE0": 0.761, "r²SCAN": 0.736, "PBEsol": 0.658}], "agreement": {"margin": 0.02, "all methods": {"on_each_member's_sign": {"agree": 12, "disagree": 0}, "on_each_pair's_order": {"agree": 26, "disagree": 1, "too_close_to_tell": 39}}, "DD-PBE0 against HSE06": {"on_each_member's_sign": {"agree": 12, "disagree": 0}, "on_each_pair's_order": {"agree": 30, "disagree": 0, "too_close_to_tell": 36}, "mean_difference": -0.0125, "mean_absolute_difference_as_percent_of_the_mean_size": 2.2, "mean_absolute_difference_in_changes_between_members_as_percent_of_their_mean_size": 50.0}, "r²SCAN against HSE06": {"on_each_member's_sign": {"agree": 12, "disagree": 0}, "on_each_pair's_order": {"agree": 39, "disagree": 0, "too_close_to_tell": 27}, "mean_difference": -0.0227, "mean_absolute_difference_as_percent_of_the_mean_size": 2.9, "mean_absolute_difference_in_changes_between_members_as_percent_of_their_mean_size": 22.0}, "PBEsol against HSE06": {"on_each_member's_sign": {"agree": 12, "disagree": 0}, "on_each_pair's_order": {"agree": 29, "disagree": 1, "too_close_to_tell": 36}, "mean_difference": -0.0791, "mean_absolute_difference_as_percent_of_the_mean_size": 10.1, "mean_absolute_difference_in_changes_between_members_as_percent_of_their_mean_size": 62.9}}}]}